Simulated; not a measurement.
{"what": "One Kr atom of 25 eV hits Si(100)-(2×1), with one Br on each dimer atom, along the normal, as an ion from a plasma would", "aimed_at": "a point 0.1 Å from the highest Si atom", "series": "Other records change one of the energy, the projectile, the angle, the aim and the surface.", "method": "Born–Oppenheimer dynamics on r²SCAN forces from plane-wave PAW DFT in VASP, at a cutoff of 400 eV, with the PAW files Si_GW, H_GW, Br_GW and Kr_GW, the Γ point, Gaussian smearing of 0.08 eV and no dipole correction. Our script moved the atoms by velocity Verlet, with a varying time step. The slab was relaxed in r²SCAN, to forces of 0.04 eV/Å, and starts at rest, with no thermal or zero-point motion. The Kr arrives as a neutral atom with 25 eV far from the surface, and stands for an ion that has been neutralised on its way in. The atoms at the slab's back are on weak springs, with friction and a mass of at least 16 daltons, so that they take up the shock as a deep solid would. Atoms over 6.1 Å to the side of the first contact have a weaker friction, which takes up what would have spread sideways, unless the projectile has touched them or they're off their sites. Spin-polarised states are tried as atoms come loose. They're also tried every 70 steps while a bond is broken. If a trial's state is lower, and the atom or group that gains the moment is loose, that gets the difference back as motion, having been pulled back by too high a state. Otherwise the difference is lost. Whatever comes clear of the slab is taken out of the cell, and its energy is corrected for the rest of its way by calculating it and the slab apart. The run ends 60 fs after the last atom had 1 eV or was on its way out, or at a limit of time or steps. It goes on for up to 510 fs after the hardest collision while a halogen, or a projectile heavier than He, is driven in and most of the energy is potential, since it may then rebound. If a bond has changed, an atom other than H is over 2 Å from its place, or the slab has gained or lost an atom, it's then relaxed with its back held, which is a sudden quench.", "surface": "The slab was cut from the bulk crystal, with 7 atomic layers and an H-capped back. The lowest 2 layers and their H are held. For this impact it was repeated sideways, to 2 times the area and thickened by 2.7 Å of its crystal. The cell is Si₁₄₄Br₁₆H₃₂, over 236 Å², and 13.7 Å thick. Here only 64 atoms count as its back, and the rest are free.", "known_errors": "This is one trajectory, and no yield or mean. The first collision changes smoothly with the aim and the energy, but what leaves and what damage stays can change wholly with a shift of a few tenths of an Å, as a real surface's vibrations would bring. The surface is undamaged, where one under a plasma is soon disordered. The electrons stay in their ground state, so an ion's neutralisation energy and any heating of the electrons are left out. Along the part of its path that lies no more than 1 Å outside the slab, Lindhard and Scharff's formula puts the projectile's loss to them at 0.2 eV (under 1% of its energy), which is only a rough guide for so slow an atom. The usual cells' sizes and frictions were tested with the learned potential NEP89 and a ZBL repulsion, on 780 impacts of Ar at 25 to 75 eV on 13 surfaces, against cells of about 800 to 1,500 atoms, which for the amorphous ones were wider but no deeper. The projectile's fate was the same in 97%, and the energy that it kept differed by a mean 0.4% of the impact's. Where either cell lost an atom off its top, both lost as many in about 70%. The counts of broken bonds differed by 28% of their mean. This sort of impact hasn't been checked against measurements.", "depths": "Depths count down from the host's top, which is the highest atom of its own elements in the slab at rest, outside any loose molecule, and are negative above that. Bonds are judged by distance.", "first_atoms_near_the_line_of_flight_in_r²SCAN": [{"atom": "Br", "depth_Å": -2.1, "off_the_line_by_Å": 0.77, "bonded_to": "1 Si", "its_shortest_bond_Å": 2.22, "Bader_charge_e": -0.65}, {"atom": "Si", "depth_Å": 0.01, "off_the_line_by_Å": 0.1, "bonded_to": "3 Si and 1 Br", "its_shortest_bond_Å": 2.22, "Bader_charge_e": 0.57}, {"atom": "Si", "depth_Å": 1.21, "off_the_line_by_Å": 1.95, "bonded_to": "4 Si", "its_shortest_bond_Å": 2.35}, {"atom": "Si", "depth_Å": 4.02, "off_the_line_by_Å": 1.17, "bonded_to": "4 Si", "its_shortest_bond_Å": 2.33}], "the_trajectory_in_r²SCAN": {"fs": 641, "steps": 229, "the_projectile's_greatest_depth_Å": -2.76, "its_closest_approaches_Å": {"Br": 1.85, "Si": 3.15}, "what_came_clear": [{"what": "Kr", "through": "the top", "clear_after_fs": 581, "kinetic_energy_far_away_eV": 0.95, "degrees_from_the_normal": 21, "turned_by_degrees": 159, "cost_of_the_rest_of_its_way_when_taken_out_eV": 0.02}], "greatest_kinetic_energy_of_one_of_the_slab's_atoms_eV": {"Si": {"in_the_trajectory": 1.69, "from_a_head-on_collision_of_two_free_atoms": 18.8}, "Br": {"in_the_trajectory": 15.51, "from_a_head-on_collision_of_two_free_atoms": 24.99}}, "where_the_energy_is_at_the_end_eV": {"the_motion_of_all_that_left": 0.95, "the_motion_of_all_that_stayed": 3.56, "potential_energy": 10.87, "taken_up_by_friction": 9.68, "lost_by_the_total's_error": -0.07}, "some_steps": {"columns": ["fs", "the projectile's depth, Å", "its kinetic energy, eV", "its nearest atom, Å", "the slab's kinetic energy, eV", "the potential energy, eV"], "rows": [[1.3, -6.0, 25.02, "Br 3.98", 0.0, -0.02], [9.8, -5.35, 24.97, "Br 3.35", 0.0, 0.04], [18.4, -4.7, 24.31, "Br 2.73", 0.01, 0.69], [27.3, -4.06, 20.18, "Br 2.15", 0.25, 4.55], [38.4, -3.45, 7.88, "Br 1.85", 5.56, 11.62], [41.3, -3.34, 5.98, "Br 1.91", 8.62, 10.41], [59.9, -3.0, 4.25, "Br 2.66", 17.57, 3.11], [90.3, -2.77, 0.39, "Br 2.54", 17.39, 7.15], [215.0, -2.98, 0.14, "Br 3.31", 6.64, 16.78], [340.5, -3.74, 0.26, "Br 3.86", 8.13, 12.46], [424.5, -4.4, 0.28, "Br 3.59", 6.77, 12.19], [550.5, -5.82, 0.97, "Br 3.79", 5.99, 10.05], [592.5, null, null, null, 5.67, 9.53], [634.5, null, null, null, 3.66, 10.87]]}}, "the_hardest_collision": {"about": "The step with the greatest force on the projectile, before anything had left. Its potential energy counts from the slab at rest and the projectile far away, and is a single point in each method on r²SCAN's structures. ", "fs": 38.4, "depth_Å": -3.45, "nearest_atom": "Br", "distance_Å": 1.85, "r²SCAN_force_eV_per_Å": 30.5, "the_projectile's_kinetic_energy_eV": 7.88, "potential_energy_eV": {"r²SCAN": 11.62, "r²SCAN+rVV10": 11.47, "PBEsol": 10.82, "RPBE": 11.8}, "the_methods'_spread": "0.98 eV, which is 4% of the impact's energy"}, "afterwards": {"about": "The slab was relaxed in r²SCAN to forces of 0.04 eV/Å, which can leave a few tenths of an eV of strain. The lasting energy is that of this slab, and of each atom or group that was taken out, relaxed and at rest, over the untouched slab's and the free projectile's. The other methods' are single points on r²SCAN's structures. One k-point couples the damage to its periodic images, so each method's value includes +0.28 eV, by which a shifted 2×2 mesh changes r²SCAN's on the same structures.", "lasting_energy_eV (negative is downhill)": {"r²SCAN": 5.82, "r²SCAN+rVV10": 5.72, "PBEsol": 4.81, "RPBE": 5.52}, "methods_on_its_sign": "they agree", "starting_places_with_no_like_atom_within_1_Å": "1 Br", "the_furthest_moves_of_over_1_Å": ["Br from -0.61 0.48 2.10 to -4.16 4.45 -5.29", "Br from -3.31 3.18 2.10 to -0.82 0.69 2.03"]}, "starting_structure": {"about": "36 atoms at and beneath the first contact, relaxed in r²SCAN. All places are in Cartesian Å, with x and y from the aim, and z from the host's top. The line of flight crosses x = y = 0 at z = -0.01.", "cell": [[10.872, 10.872, 0.0], [-10.872, 10.872, 0.0], [0.0, 0.0, 27.7]], "r²SCAN_gap_on_these_k-points_eV": 1.2, "atoms": ["Br -0.61 0.48 2.10", "Br 2.13 -2.26 2.10", "Br 2.12 3.19 2.10", "Br -3.32 -2.24 2.10", "Br -3.31 3.18 2.10", "Br 4.85 0.46 2.10", "Br -0.59 -4.98 2.10", "Si -0.09 -0.03 -0.01", "Si 1.61 -1.74 0.00", "Si 2.62 2.68 -0.01", "Si -2.81 -2.75 -0.01", "Si 4.33 0.98 0.00", "Si -1.10 -4.46 0.00", "Si -3.82 3.69 0.00", "Si 3.41 -0.82 -1.20", "Si 0.69 -3.54 -1.20", "Si -2.02 4.61 -1.20", "Si -4.74 1.90 -1.20", "Si 0.83 1.76 -1.21", "Si -1.89 -0.96 -1.21", "Si 3.55 4.48 -1.21", "Si -4.61 -3.67 -1.21", "Si -0.60 3.19 -2.45", "Si -3.32 0.47 -2.45", "Si 4.84 -2.25 -2.45", "Si 2.12 -4.96 -2.45", "Si 2.12 0.47 -2.69", "Si -0.59 -2.25 -2.69", "Si -1.96 1.83 -3.84", "Si 0.76 4.55 -3.84", "Si -4.67 -0.89 -3.84", "Si 3.48 1.83 -4.02", "Si -1.95 -3.61 -4.02", "Si 0.76 -0.89 -4.02", "Si -0.62 0.49 -5.29", "Si 2.15 -2.28 -5.29"]}, "run_times": ["r²SCAN relaxation in VASP (192 atoms): 1,240 s on 32 vCPUs (AMD EPYC).", "single points of a free atom or molecule in VASP, in several spin states (r²SCAN) (1 atoms): 33 s on 16 vCPUs (AMD EPYC).", "a leg of a r²SCAN trajectory in VASP, 4 runs (193 atoms): 1,130 to 7,339 s each on 32 vCPUs (AMD EPYC, Intel Xeon).", "single points in VASP (r²SCAN, r²SCAN+rVV10, PBEsol, RPBE), 3 runs (192 to 193 atoms): 496 to 781 s each on 32 vCPUs (AMD EPYC).", "single points of a free atom or molecule in VASP, in several spin states (r²SCAN, r²SCAN+rVV10, PBEsol, RPBE) (1 atoms): 46 s on 16 vCPUs (AMD EPYC).", "r²SCAN relaxation in VASP, after an impact (192 atoms): 2,057 s on 32 vCPUs (AMD EPYC).", "single point in VASP (r²SCAN), 2 runs (192 atoms): 598 to 621 s each on 32 vCPUs (AMD EPYC).", "r²SCAN single point in VASP, with Bader's charges by critic2 (192 atoms): 284 s on 32 vCPUs (AMD EPYC)."]}